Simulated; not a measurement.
{"material": "I4/mmm WSi₂(001) on P2₁ HfZrO₄(001) [ferroelectric hafnia (100)]", "family": "metals on semiconductors and insulators", "design": {"substrate": "HfZrO4 P2_1", "film": "WSi2", "fit": 1}, "method": "One abrupt interface between two stoichiometric slabs in vacuum, at 0 K, with the film strained to the substrate. Indices are on the axes of each space group's standard setting. Each crystal was relaxed beforehand in r²SCAN+rVV10 in VASP. The learned potential PET-MAD ranked its faces and endings, and with D3 chose the arrangement, and but for magnetic metals and some other magnets set the film's thinning and inner displacements and each slab's far face, which DFT holds as they are. r²SCAN+rVV10 in our DFT code (PAW, 480 eV, dipole correction) relaxed up to 6 Å on each side of the interface, and the same atoms of each slab alone, for up to three pairs of endings. The values are those of the pair with the highest work of separation less the cost of its two cuts, which is the potential's less what the bare slabs gain in DFT. Band edges are those of the unstrained bulk crystals in HSE06, plus any spin–orbit shift from r²SCAN in VASP, lined up by the atoms' potentials in each slab's middle, and followed to the interface along any field there.", "check_against_measurements": {"summary": "The barriers were compared with published measurements on 249 pairs, whatever face was measured and with a pair's two barriers related by its measured gap, and were 0.45 eV off for electrons and 0.53 for holes (root mean square), with the largest misses on wide gaps. Their differences between two substrates under one metal beat predicting none, though for electrons only narrowly without the gaps of over 5 eV, but those between two metals on one substrate didn't: they were 0.44 eV off against 0.38, though 70% of those measured at 0.2 eV or more had the right sign. The works were compared with those of 62 pairs, mostly from liquid drops on ceramics or glass and then raised by 28% (the median by which the solid metals' calculated surface energies exceed their liquids' measured surface tensions), and were 0.76 J/m² too high on average, most of all on nitrides, SiC and diamond, and their differences were worse than predicting none (1.04 against 0.54 J/m²). The dipole is unchecked. Where two metals' barriers were calculated to differ by 0.65 eV or more, the measured difference was typically a third of that, so a ranking of metals is the calculation's, and may not hold in real contacts. The 25 electron barriers that were calculated at 0.6 eV or less, with 1.5 eV or more for holes, were 0.5 eV too low on average. About a fifth of the library was added after this comparison: most of its magnets, ordered alloys and semimetals, every crystal of over 24 atoms, and those with Pr, Nd or a noble gas. Eleven electron barriers with those metals, seven of them Cr's, were then 0.77 eV off, or 0.43 without Cr on BN, which was 2.2 eV too low. Three more were stopped unfinished.", "properties": {"electron barrier": {"bar": "missed, with an error in a change of substrate of 0.63 eV, against a bar of 0.40 and 1.31 for predicting no change", "least_change_taken_as_resolved": "0.65 eV"}, "hole barrier": {"bar": "missed, with an error in a change of substrate of 0.80 eV, against a bar of 0.40 and 1.71 for predicting no change", "least_change_taken_as_resolved": "0.8 eV"}}, "failed": {"a barrier's change between two metals on one substrate": "an error of 0.44 eV, against a bar of 0.40 and 0.38 for predicting no change", "work of separation": "an error in a change of 1.04 J/m², against a bar of 0.45 and 0.54 for predicting no change"}}, "known_limit": "Against measurements of liquid metals on crystals with a gap, this method's works of separation did worse than predicting no change. They are those of ideal, clean faces, and can be many times the measured ones, above all on diamond, SiC and nitrides.", "warnings": ["Under this face, HfZrO₄'s ordered cell has planes with unlike shares of Hf and Zr, where a random alloy's are alike. So its bare levels and the values belong to this ordering and ending, and needn't be the alloy's.", "HfZrO₄ is a small ordered cell, which stands for a crystal whose mixed atoms are usually disordered. Its gap and band edges may differ from a random one's by a few tenths of an eV.", "Nothing tests how far the two crystals would react in time, or whether this interface could be grown. Other faces, endings or oxygen contents can give very different values."], "caution": "Some of these results are doubtful; see the notes after them.", "substrate": {"formula": "HfZrO4", "space_group": "P2_1", "lattice_lengths_A": [5.039, 5.06, 5.247], "face": "(001)", "cells_in_the_ending": 1, "outer_planes_before_relaxing": "O, O at 0.5 Å, Zr at 1.1 Å, Zr at 1.4 Å (the cut goes through a plane of O₂, and leaves it partly filled, with O)", "on_the_relaxed_bare_face": "each element's outermost atom lies at a depth of 0.0 Å for O, 0.9 Å for Zr and 3.5 Å for Hf", "hse06_gap_eV": 5.72, "r2scan_rvv10_gap_without_spin_orbit_coupling_eV": 4.6, "spin_orbit_coupling_included": true, "bare_ionisation_energy_eV": 8.52, "bare_electron_affinity_eV": 2.8}, "film": {"formula": "WSi2", "space_group": "I4/mmm", "lattice_lengths_A": [3.204, 3.204, 7.795], "face": "(001)", "cells_in_the_ending": 1, "outer_planes_before_relaxing": "Si, W at 1.3 Å, Si at 2.6 Å", "on_the_relaxed_bare_face": "each element's outermost atom lies at a depth of 0.0 Å for Si and 1.2 Å for W", "note": "The lattice lengths are the unstrained crystal's, and the bare levels the strained film's.", "bare_work_function_eV": 4.62}, "fit": "5 cells of WSi₂(001) on 2 of HfZrO₄(001), with [120] along [110], in 51.0 Å² and 141 atoms; the film is strained by −0.1% and −0.5% in the plane and +0.3% along its normal", "values": {"electron_barrier_eV": 1.5, "hole_barrier_eV": 4.22, "work_of_separation_J_per_m2": 2.13, "shortest_distance_across_A": 1.69, "interface_dipole_eV": 0.32}, "standard_errors": {}, "definitions": {"electron_barrier_eV": "The substrate's conduction edge less the Fermi level.", "hole_barrier_eV": "The Fermi level less the substrate's valence edge.", "work_of_separation_J_per_m2": "The energy to part the interface into two relaxed slabs, with the film still strained.", "shortest_distance_across_A": "The shortest distance between an atom of the substrate and one of the film.", "interface_dipole_eV": "How far joining raises the film's levels against the substrate's, from where a common vacuum level puts them."}, "search": ["the learned potential PET-MAD, with D3's dispersion, relaxed 32 placings of 2 pairs of endings, and has a work of separation of 2.01 J/m² for this one", "HfZrO₄ ends, before relaxing and in one cell of its face, in O, O at 0.5 Å, Zr at 1.1 Å, Zr at 1.4 Å (the cut goes through a plane of O₂, and leaves it partly filled, with O)", "WSi₂ ends, before relaxing and in one cell of its face, in Si, W at 1.3 Å, Si at 2.6 Å", "HfZrO₄'s indices are on its ordered cell's axes, and its (001) is the (100) face of its parent ferroelectric hafnia"], "other_endings": ["in the same DFT with HfZrO₄ ending in O, O at 0.5 Å, Hf at 1.0 Å, Hf at 1.4 Å (the cut goes through a plane of O₂, and leaves it partly filled, with O), which ranks 0.32 J/m² behind: electron barrier 1.10 eV, hole barrier 4.62 eV, dipole +0.49 eV and work of separation 1.81 J/m², with a bare ionisation energy of 8.74 eV for HfZrO₄ and Si–O nearest across (its joined cell's furthest atom, of O, moved 0.69 Å)"], "bonding": "shortest distance across 1.69 Å (Si–O, the film's atom first); contacts within 1.17 times their covalent radii and 0.7 Å of both atoms' shortest: Si–O 7.8 per nm² at 1.69–1.72 Å, Si–Zr 3.9 per nm² at 2.79–3.09 Å, W–Zr 3.9 per nm² at 3.44–3.59 Å", "structure": {"cell_A": [[5.039, 5.06, 0.0], [-5.039, 5.06, 0.0], [0.0, 0.0, 46.08]], "symbols": "O O Hf Hf O O O O Zr Zr O O O O Hf Hf O O O O Zr Zr O O O O Hf Hf O O O O Zr Zr O O O O Hf Hf O O O O Zr Zr O O O O Hf Hf O O O O Zr Zr O O O O Hf Hf O O O O Zr Zr O O O O Hf Hf O O O O Zr Zr O O O O Hf Hf O O O O Zr Zr O O Si W Si Si W Si Si W Si Si W Si Si W Si Si W Si Si W Si Si W Si Si W Si Si W Si Si W Si Si W Si Si W Si Si W Si Si W Si", "substrate_atoms": 96, "positions_from_the_learned_potential_A": [[0.01, 6.28, 6.91], [2.49, 3.9, 7.1], [1.21, 2.5, 7.84], [3.81, 5.09, 8.02], [-2.33, 6.63, 8.71], [0.1, 3.77, 8.95], [0.1, 1.25, 9.49], [2.78, 4.21, 9.83], [-1.21, 7.57, 10.45], [1.19, 5.07, 10.74], [-2.87, 6.83, 11.33], [-0.18, 8.85, 11.76], [-0.2, 6.32, 12.07], [2.17, 4.34, 12.55], [1.16, 2.52, 13.07], [3.87, 5.05, 13.4], [-2.18, 6.87, 13.93], [0.2, 3.78, 14.45], [0.19, 1.25, 14.62], [2.89, 4.36, 15.16], [-1.18, 7.57, 15.69], [1.18, 5.04, 16.03], [-2.9, 6.89, 16.56], [-0.2, 8.84, 17.1], [-0.21, 6.31, 17.27], [2.17, 4.34, 17.79], [1.16, 2.52, 18.32], [3.87, 5.05, 18.65], [-2.18, 6.87, 19.17], [0.2, 3.78, 19.7], [0.19, 1.25, 19.87], [2.9, 4.36, 20.41], [-1.18, 7.57, 20.94], [1.18, 5.04, 21.27], [-2.9, 6.89, 21.8], [-0.17, 8.85, 22.39], [-0.2, 6.32, 22.52], [2.21, 4.37, 23.09], [1.15, 2.52, 23.53], [3.89, 5.09, 23.95], [-2.17, 6.83, 24.37], [0.09, 3.73, 24.78], [0.34, 1.25, 25.15], [2.77, 4.26, 25.71], [-1.41, 7.55, 26.06], [1.78, 5.88, 26.52], [-3.03, 6.72, 27.18], [0.32, 7.81, 27.23], [0.01, 1.22, 6.91], [-2.55, 3.9, 7.1], [1.21, 7.56, 7.84], [-1.23, 5.09, 8.02], [2.71, 6.63, 8.71], [0.1, 8.83, 8.95], [0.1, 6.31, 9.49], [-2.26, 4.21, 9.83], [-1.21, 2.51, 10.45], [-3.85, 5.07, 10.74], [2.17, 6.83, 11.33], [-0.18, 3.79, 11.76], [-0.2, 1.26, 12.07], [-2.87, 4.34, 12.55], [1.16, 7.58, 13.07], [-1.17, 5.05, 13.4], [2.86, 6.87, 13.93], [0.2, 8.84, 14.45], [0.19, 6.31, 14.62], [-2.15, 4.36, 15.16], [-1.18, 2.51, 15.69], [-3.86, 5.04, 16.03], [2.14, 6.89, 16.56], [-0.2, 3.78, 17.1], [-0.21, 1.25, 17.27], [-2.87, 4.34, 17.79], [1.16, 7.58, 18.32], [-1.17, 5.05, 18.65], [2.86, 6.87, 19.17], [0.2, 8.84, 19.7], [0.19, 6.31, 19.87], [-2.14, 4.36, 20.41], [-1.18, 2.51, 20.94], [-3.86, 5.04, 21.27], [2.14, 6.89, 21.8], [-0.16, 3.79, 22.3], [-0.26, 1.27, 22.56], [-2.83, 4.26, 23.08], [1.15, 7.57, 23.55], [-1.14, 5.03, 23.86], [2.77, 6.84, 24.85], [0.11, 8.84, 24.95], [0.21, 6.31, 25.14], [-2.12, 4.43, 25.75], [-0.71, 2.87, 26.41], [-3.9, 4.84, 26.56], [4.02, 5.92, 27.21], [0.54, 4.41, 27.25], [-3.1, 6.66, 39.17], [2.95, 3.62, 37.89], [-3.1, 6.66, 36.64], [2.95, 3.62, 35.33], [-3.1, 6.66, 34.04], [2.95, 3.63, 32.73], [-3.1, 6.67, 31.44], [2.97, 3.63, 30.14], [-3.08, 6.73, 28.9], [3.95, 5.65, 39.17], [-0.08, 2.61, 37.89], [3.95, 5.65, 36.64], [-0.08, 2.61, 35.33], [3.96, 5.65, 34.04], [-0.08, 2.61, 32.74], [3.96, 5.64, 31.44], [-0.1, 2.61, 30.19], [3.99, 5.69, 28.9], [-2.1, 3.62, 39.17], [-1.09, 5.65, 37.89], [-2.09, 3.62, 36.64], [-1.08, 5.65, 35.33], [-2.09, 3.62, 34.04], [-1.09, 5.64, 32.73], [-2.1, 3.62, 31.41], [-1.09, 5.66, 30.2], [-2.13, 3.53, 28.79], [-0.08, 7.67, 39.17], [-4.11, 4.64, 37.89], [-0.08, 7.67, 36.64], [-4.11, 4.64, 35.33], [-0.07, 7.67, 34.04], [-4.1, 4.63, 32.73], [-0.07, 7.67, 31.44], [-4.07, 4.66, 30.11], [-0.0, 7.69, 28.92], [0.93, 4.64, 39.17], [1.94, 6.66, 37.89], [0.93, 4.63, 36.64], [1.94, 6.66, 35.33], [0.93, 4.64, 34.04], [1.94, 6.66, 32.73], [0.93, 4.63, 31.45], [1.93, 6.61, 30.14], [0.83, 4.54, 28.93]], "relaxed_positions_A": [[0.01, 6.28, 6.91], [2.49, 3.9, 7.1], [1.21, 2.5, 7.84], [3.81, 5.09, 8.02], [-2.33, 6.63, 8.71], [0.1, 3.77, 8.95], [0.1, 1.25, 9.49], [2.78, 4.21, 9.83], [-1.21, 7.57, 10.45], [1.19, 5.07, 10.74], [-2.87, 6.83, 11.33], [-0.18, 8.85, 11.76], [-0.2, 6.32, 12.07], [2.17, 4.34, 12.55], [1.16, 2.52, 13.07], [3.87, 5.05, 13.4], [-2.18, 6.87, 13.93], [0.2, 3.78, 14.45], [0.19, 1.25, 14.62], [2.89, 4.36, 15.16], [-1.18, 7.57, 15.69], [1.18, 5.04, 16.03], [-2.9, 6.89, 16.56], [-0.2, 8.84, 17.1], [-0.21, 6.31, 17.27], [2.17, 4.34, 17.79], [1.16, 2.52, 18.32], [3.87, 5.05, 18.65], [-2.18, 6.87, 19.17], [0.2, 3.78, 19.7], [0.19, 1.25, 19.87], [2.9, 4.36, 20.41], [-1.18, 7.57, 20.94], [1.18, 5.04, 21.27], [-2.9, 6.89, 21.8], [-0.18, 8.85, 22.36], [-0.21, 6.32, 22.5], [2.2, 4.39, 23.04], [1.13, 2.52, 23.54], [3.86, 5.12, 23.97], [-2.17, 6.87, 24.36], [0.11, 3.76, 24.75], [0.33, 1.26, 25.1], [2.75, 4.28, 25.65], [-1.46, 7.59, 26.08], [1.79, 5.98, 26.54], [-3.13, 6.73, 27.14], [0.3, 7.74, 27.2], [0.01, 1.22, 6.91], [-2.55, 3.9, 7.1], [1.21, 7.56, 7.84], [-1.23, 5.09, 8.02], [2.71, 6.63, 8.71], [0.1, 8.83, 8.95], [0.1, 6.31, 9.49], [-2.26, 4.21, 9.83], [-1.21, 2.51, 10.45], [-3.85, 5.07, 10.74], [2.17, 6.83, 11.33], [-0.18, 3.79, 11.76], [-0.2, 1.26, 12.07], [-2.87, 4.34, 12.55], [1.16, 7.58, 13.07], [-1.17, 5.05, 13.4], [2.86, 6.87, 13.93], [0.2, 8.84, 14.45], [0.19, 6.31, 14.62], [-2.15, 4.36, 15.16], [-1.18, 2.51, 15.69], [-3.86, 5.04, 16.03], [2.14, 6.89, 16.56], [-0.2, 3.78, 17.1], [-0.21, 1.25, 17.27], [-2.87, 4.34, 17.79], [1.16, 7.58, 18.32], [-1.17, 5.05, 18.65], [2.86, 6.87, 19.17], [0.2, 8.84, 19.7], [0.19, 6.31, 19.87], [-2.14, 4.36, 20.41], [-1.18, 2.51, 20.94], [-3.86, 5.04, 21.27], [2.14, 6.89, 21.8], [-0.18, 3.79, 22.27], [-0.26, 1.27, 22.53], [-2.86, 4.29, 23.07], [1.12, 7.57, 23.56], [-1.15, 5.05, 23.88], [2.76, 6.86, 24.8], [0.1, 8.85, 24.94], [0.2, 6.34, 25.11], [-2.08, 4.48, 25.74], [-0.67, 2.89, 26.42], [-3.89, 4.79, 26.55], [4.02, 5.88, 27.18], [0.55, 4.48, 27.26], [-3.11, 6.62, 39.13], [2.94, 3.58, 37.85], [-3.11, 6.62, 36.6], [2.94, 3.59, 35.29], [-3.11, 6.62, 34.0], [2.94, 3.58, 32.7], [-3.12, 6.64, 31.4], [2.98, 3.57, 30.08], [-3.17, 6.73, 28.86], [3.94, 5.61, 39.13], [-0.09, 2.57, 37.85], [3.94, 5.61, 36.6], [-0.09, 2.57, 35.29], [3.95, 5.61, 34.0], [-0.1, 2.58, 32.71], [3.95, 5.59, 31.39], [-0.13, 2.58, 30.13], [3.96, 5.64, 28.85], [-2.11, 3.59, 39.13], [-1.1, 5.61, 37.85], [-2.1, 3.58, 36.6], [-1.09, 5.61, 35.29], [-2.1, 3.59, 34.0], [-1.1, 5.61, 32.7], [-2.12, 3.6, 31.34], [-1.11, 5.64, 30.17], [-2.18, 3.38, 28.71], [-0.09, 7.63, 39.13], [-4.12, 4.6, 37.85], [-0.09, 7.63, 36.6], [-4.12, 4.6, 35.29], [-0.08, 7.63, 34.0], [-4.11, 4.6, 32.7], [-0.08, 7.61, 31.4], [-4.07, 4.64, 29.99], [0.0, 7.67, 28.89], [0.92, 4.6, 39.13], [1.93, 6.62, 37.85], [0.92, 4.6, 36.6], [1.93, 6.62, 35.29], [0.92, 4.6, 34.0], [1.93, 6.62, 32.71], [0.91, 4.58, 31.42], [1.92, 6.56, 30.08], [0.87, 4.52, 28.93]], "largest_force_eV_per_A": 0.014}, "notes_on_the_results": {"warnings": ["HfZrO₄'s bare levels, and so the dipole, are those of its partly filled plane, and may be far from a real surface's. So may the line-up, where the crystals hardly bond.", "The joined cell has rearranged, moving an atom of O in HfZrO₄ by 2.1 Å, and another search could end elsewhere."]}, "run_times": ["structure search with the learned potential PET-MAD and D3 (141 atoms): 322 s on 16 vCPUs (AMD EPYC).", "r²SCAN+rVV10 potentials and edges of a bulk crystal in our DFT code (12 atoms): 9 s on 16 vCPUs (AMD EPYC).", "HSE06 band edges of a bulk crystal in our DFT code (12 atoms): 15 s on 16 vCPUs (Intel Xeon).", "r²SCAN+rVV10 relaxation of a slab in our DFT code, 5 runs (45 to 141 atoms): 46 to 322 s each on 16 vCPUs (Intel Xeon).", "r²SCAN+rVV10 single point of a slab in our DFT code, 2 runs (141 atoms): 244 to 407 s each on 60 vCPUs (AMD EPYC, Intel Xeon).", "r²SCAN+rVV10 single point of a slab in our DFT code, 3 runs (45 to 96 atoms): 63 to 173 s each on 16 vCPUs (Intel Xeon)."]}